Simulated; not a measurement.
{"material": "C2/m AlNbO₄(110) on Fd-3m Bi₂Sn₂O₇(110)", "family": "junctions of semiconductors and insulators", "design": {"substrate": "Bi2Sn2O7", "film": "AlNbO4", "fit": 1}, "method": "One abrupt interface between two stoichiometric slabs in vacuum, at 0 K, with the film strained to the substrate. Indices are on the axes of each space group's standard setting. Each crystal was relaxed beforehand in r²SCAN+rVV10 in VASP. The learned potential PET-MAD ranked its faces and endings, and with D3 chose the arrangement, and but for magnetic metals and some other magnets set the film's thinning and inner displacements and each slab's far face, which DFT holds as they are. r²SCAN+rVV10 in our DFT code (PAW, 480 eV, dipole correction) relaxed up to 6 Å on each side of the interface, and the same atoms of each slab alone, for up to three pairs of endings. The values are those of the pair with the highest work of separation less the cost of its two cuts, which is the potential's less what the bare slabs gain in DFT. Band edges are those of the unstrained bulk crystals in HSE06, plus any spin–orbit shift, lined up by the atoms' potentials in each slab's middle, and followed to the interface along any field there. The spin–orbit shifts of Bi₂Sn₂O₇ are HSE06's own, on that build. They're how far the whole zone's edges move, against the mean potential, when the coupling is turned on. The spin–orbit shifts of AlNbO₄ are from r²SCAN in VASP.", "check_against_measurements": {"summary": "The valence offsets were compared with published measurements on 103 pairs, whatever face was measured, and the conduction offsets on 40, many of them derived from measured gaps. They were 0.91 and 0.93 eV off (root mean square). Half of the valence offsets were within 0.38 eV, but 19 missed by over 1 eV, and the worst by 3.9 eV. Sorted afterwards, those with a face that is said to be made neutral by a partly filled plane, or with a warning of a field, did no better than predicting no change, and those with a gap of over 6 eV were about 1.2 eV off. The work and the dipole are unchecked. About a fifth of the library was added after this comparison: most of its magnets, ordered alloys and semimetals, every crystal of over 24 atoms, and those with Pr, Nd or a noble gas.", "properties": {"valence offset": {"bar": "missed, with a mean error in a change of 0.92 eV, against a bar of 0.35 and 1.76 for predicting no change", "least_change_taken_as_resolved": "0.95 eV"}, "conduction offset": {"bar": "missed, with a mean error in a change of 0.70 eV, against a bar of 0.35 and 1.42 for predicting no change", "least_change_taken_as_resolved": "0.95 eV"}}}, "known_limit": "Our DFT code often warns that a k-mesh, which is shifted off Γ, lacks the crystal's symmetry. For 107 bulk crystals with that warning, the HSE06 gaps were within 0.1 eV of VASP's. Its effect on the slabs is untested.", "warnings": ["Nothing tests how far the two crystals would react in time, or whether this interface could be grown. Other faces, endings or oxygen contents can give very different values."], "caution": "Some of these results are doubtful; see the notes after them.", "substrate": {"formula": "Bi2Sn2O7", "space_group": "Fd-3m", "lattice_lengths_A": [10.61, 10.61, 10.61], "face": "(110)", "cells_in_the_ending": 1, "outer_planes_before_relaxing": "O₂, BiSn at 0.3 Å, O₂ at 0.7 Å, Bi₂Sn₂O₆ at 2.2 Å (the cut goes through a plane of O₄, and leaves it partly filled, with O₂)", "on_the_relaxed_bare_face": "each element's outermost atom lies at a depth of 0.0 Å for O, 0.4 Å for Bi and 0.6 Å for Sn", "hse06_gap_eV": 3.37, "r2scan_rvv10_gap_without_spin_orbit_coupling_eV": 3.09, "spin_orbit_coupling_included": true, "bare_ionisation_energy_eV": 7.21, "bare_electron_affinity_eV": 3.84}, "film": {"formula": "AlNbO4", "space_group": "C2/m", "lattice_lengths_A": [12.107, 3.755, 6.469], "face": "(110)", "cells_in_the_ending": 1, "outer_planes_before_relaxing": "O, AlO at 0.4 Å, NbO₂ at 0.9 Å, NbO₂ at 1.6 Å", "on_the_relaxed_bare_face": "each element's outermost atom lies at a depth of 0.0 Å for O, 0.6 Å for Al and 0.9 Å for Nb", "note": "The lattice lengths are the unstrained crystal's, and the bare levels the strained film's.", "hse06_gap_eV": 5.11, "r2scan_rvv10_gap_without_spin_orbit_coupling_eV": 4.04, "spin_orbit_coupling_included": true, "bare_ionisation_energy_eV": 8.36, "bare_electron_affinity_eV": 3.25}, "fit": "2 cells of AlNbO₄(110) on 1 of Bi₂Sn₂O₇(110), with [1-12] along [1-10], in 79.6 Å² and 254 atoms; the film is strained by +3.3% and −1.8% in the plane and −0.7% along its normal", "values": {"valence_offset_eV": -0.28, "conduction_offset_eV": 1.45, "work_of_separation_J_per_m2": 1.19, "shortest_distance_across_A": 1.85, "interface_dipole_eV": 0.87, "alignment": "straddling (type I), with the lower conduction edge in Bi₂Sn₂O₇ and the higher valence edge in Bi₂Sn₂O₇"}, "standard_errors": {}, "definitions": {"valence_offset_eV": "The film's valence edge less the substrate's.", "conduction_offset_eV": "The film's conduction edge less the substrate's.", "work_of_separation_J_per_m2": "The energy to part the interface into two relaxed slabs, with the film still strained.", "shortest_distance_across_A": "The shortest distance between an atom of the substrate and one of the film.", "interface_dipole_eV": "How far joining raises the film's levels against the substrate's, from where a common vacuum level puts them."}, "search": ["the learned potential PET-MAD, with D3's dispersion, relaxed 32 placings, and has a work of separation of 1.16 J/m² for this one", "Bi₂Sn₂O₇ ends, before relaxing and in one cell of its face, in O₂, BiSn at 0.3 Å, O₂ at 0.7 Å, Bi₂Sn₂O₆ at 2.2 Å (the cut goes through a plane of O₄, and leaves it partly filled, with O₂)", "AlNbO₄ ends, before relaxing and in one cell of its face, in O, AlO at 0.4 Å, NbO₂ at 0.9 Å, NbO₂ at 1.6 Å"], "other_endings": [], "bonding": "shortest distance across 1.85 Å (Nb–O, the film's atom first); contacts within 1.17 times their covalent radii and 0.7 Å of both atoms' shortest: Nb–O 2.5 per nm² at 1.85–2.03 Å, O–Sn 2.5 per nm² at 2.08–2.10 Å, Al–Bi 1.3 per nm² at 3.05 Å", "structure": {"cell_A": [[7.503, 0.0, 0.0], [0.0, 10.61, 0.0], [0.0, 0.0, 53.76]], "symbols": "O O Bi Sn O O Bi Bi Sn Sn O O O O O O O O O O Bi Bi Sn Sn O O O O Bi Bi Sn Sn O O O O O O O O O O Bi Bi Sn Sn O O O O Bi Bi Sn Sn O O O O O O O O O O Bi Bi Sn Sn O O O O Bi Bi Sn Sn O O O O O O O O O O Bi Bi Sn Sn O O O O Bi Bi Sn Sn O O O O O O O O Bi Sn O O O O Al O Nb O O Nb O Al O O O O Al O Nb O O Nb O Al O O O O Al O Nb O O Nb O Al O O O O Al O Nb O O Nb O Al O O O O Al O Nb O O Nb O Al O O O O Al O Nb O O Nb O Al O O O O Al O Nb O O Nb O Al O O O O Al O Nb O O Nb O Al O O O O Al O Nb O O Nb O Al O O O O Al O Nb O O Nb O Al O O O O Al O Nb O O Nb O Al O O O O Al O Nb O O Nb O Al O O", "substrate_atoms": 110, "positions_from_the_learned_potential_A": [[5.67, 8.4, 6.61], [1.16, 7.92, 6.54], [3.98, 9.72, 6.93], [7.35, 9.35, 7.09], [1.33, 0.12, 7.29], [5.92, 0.25, 7.35], [1.62, 6.99, 8.36], [5.4, 6.33, 9.04], [1.73, 1.24, 8.89], [5.66, 1.37, 9.01], [3.43, 8.52, 8.6], [7.38, 5.56, 8.96], [7.47, 2.26, 8.91], [3.71, 0.93, 8.49], [0.13, 8.5, 8.93], [4.08, 4.67, 8.82], [1.6, 10.59, 10.46], [2.17, 2.69, 10.29], [5.25, 2.57, 10.54], [5.96, 10.57, 10.4], [0.25, 4.08, 10.63], [3.64, 9.12, 10.83], [7.49, 9.26, 10.81], [3.76, 3.96, 10.7], [5.96, 7.95, 11.12], [5.23, 5.38, 11.08], [2.2, 5.23, 11.14], [1.6, 8.02, 11.15], [5.63, 1.33, 12.64], [1.88, 1.33, 12.64], [5.63, 6.63, 12.64], [1.88, 6.63, 12.64], [0.0, 2.65, 12.64], [3.75, 0.0, 12.64], [3.75, 7.49, 12.64], [0.0, 5.77, 12.64], [3.75, 3.12, 12.64], [0.0, 10.15, 12.64], [5.3, 5.31, 14.19], [5.95, 7.96, 14.19], [1.55, 7.96, 14.19], [2.2, 5.31, 14.19], [3.75, 9.28, 14.51], [0.0, 3.98, 14.51], [3.75, 3.98, 14.51], [0.0, 9.28, 14.51], [2.2, 2.65, 14.84], [1.55, 0.0, 14.84], [5.95, 0.0, 14.84], [5.3, 2.65, 14.84], [1.88, 6.63, 16.39], [5.63, 6.63, 16.39], [1.88, 1.33, 16.39], [5.63, 1.33, 16.39], [3.75, 7.96, 16.39], [0.0, 5.31, 16.39], [0.0, 2.19, 16.39], [3.75, 0.46, 16.39], [0.0, 8.42, 16.39], [3.75, 4.84, 16.39], [1.55, 0.0, 17.94], [2.2, 2.65, 17.94], [5.3, 2.65, 17.94], [5.95, 0.0, 17.94], [0.0, 3.98, 18.27], [3.75, 9.28, 18.27], [0.0, 9.28, 18.27], [3.75, 3.98, 18.27], [5.95, 7.96, 18.59], [5.3, 5.31, 18.59], [2.2, 5.31, 18.59], [1.55, 7.96, 18.59], [5.44, 1.57, 20.04], [1.66, 1.09, 20.14], [5.67, 6.6, 20.12], [1.85, 6.63, 20.12], [7.41, 2.55, 20.08], [3.68, 10.58, 20.09], [3.76, 7.46, 20.18], [0.01, 5.78, 20.07], [3.88, 3.27, 20.23], [0.16, 10.04, 20.16], [5.29, 5.44, 21.78], [5.97, 8.01, 21.6], [1.54, 7.89, 21.75], [2.21, 5.35, 21.73], [4.0, 9.14, 21.85], [0.19, 3.79, 22.3], [3.78, 4.07, 22.17], [0.05, 9.27, 22.1], [2.24, 2.81, 22.72], [1.44, 0.16, 22.34], [5.91, 10.54, 22.27], [5.31, 2.76, 22.49], [1.94, 6.54, 23.69], [5.62, 6.48, 23.88], [1.83, 1.25, 24.06], [5.73, 1.27, 23.76], [4.06, 8.16, 23.91], [0.2, 5.28, 23.85], [7.49, 2.15, 23.88], [3.82, 0.72, 24.08], [7.38, 8.3, 23.91], [3.72, 5.15, 23.92], [1.81, 2.03, 25.94], [6.08, 10.55, 25.24], [4.05, 9.61, 25.51], [0.01, 9.19, 25.75], [5.81, 7.9, 26.12], [1.73, 10.01, 25.0], [7.2, 2.72, 47.22], [0.35, 0.03, 46.84], [6.34, 1.2, 46.58], [0.99, 7.47, 46.8], [7.31, 8.79, 46.32], [5.5, 10.12, 46.48], [2.08, 2.33, 45.88], [4.06, 8.99, 45.8], [2.76, 10.25, 45.56], [1.36, 0.74, 45.33], [7.14, 1.63, 45.0], [0.33, 9.29, 44.66], [0.71, 3.53, 43.76], [1.41, 0.75, 43.42], [7.31, 1.83, 43.15], [2.03, 8.08, 42.86], [0.73, 9.3, 42.75], [6.5, 0.17, 42.64], [6.81, 8.23, 42.24], [5.06, 9.71, 42.1], [3.75, 0.32, 41.97], [2.24, 1.31, 41.75], [0.62, 2.35, 41.52], [1.3, 10.23, 41.19], [5.4, 9.52, 40.18], [2.33, 1.49, 39.85], [0.71, 2.53, 39.62], [2.95, 8.82, 39.4], [1.64, 10.04, 39.27], [7.4, 0.91, 39.13], [0.23, 8.96, 38.7], [5.98, 10.43, 38.55], [0.93, 6.36, 38.43], [6.92, 7.34, 38.2], [1.54, 3.08, 37.98], [2.23, 0.35, 37.64], [6.32, 10.25, 36.64], [7.01, 7.52, 36.3], [1.64, 3.25, 36.08], [3.88, 9.55, 35.85], [2.57, 0.16, 35.73], [0.82, 1.63, 35.58], [1.15, 9.69, 35.15], [6.91, 0.55, 35.01], [1.85, 7.08, 34.88], [0.34, 8.07, 34.66], [6.22, 9.11, 34.43], [3.16, 1.07, 34.1], [7.25, 0.36, 33.09], [0.43, 8.24, 32.76], [6.31, 9.28, 32.53], [1.05, 4.97, 32.31], [3.5, 0.89, 32.18], [1.76, 2.36, 32.02], [2.06, 10.42, 31.63], [0.34, 1.29, 31.42], [2.79, 7.82, 31.42], [1.28, 8.79, 31.2], [7.14, 9.83, 30.92], [0.38, 7.02, 30.54], [0.64, 1.09, 29.5], [1.37, 8.92, 29.36], [7.16, 10.01, 29.08], [5.66, 0.34, 28.72], [0.7, 6.93, 28.61], [6.44, 8.31, 28.65], [2.98, 0.47, 27.94], [1.3, 2.02, 27.71], [3.64, 8.42, 27.76], [2.14, 9.47, 27.89], [0.52, 10.38, 27.42], [1.21, 7.98, 26.95], [3.44, 8.02, 47.22], [4.1, 5.34, 46.84], [2.59, 6.5, 46.58], [4.74, 2.17, 46.8], [3.56, 3.48, 46.32], [1.75, 4.81, 46.48], [5.83, 7.64, 45.88], [0.31, 3.69, 45.8], [6.51, 4.95, 45.56], [5.11, 6.04, 45.33], [3.39, 6.93, 45.0], [4.08, 3.99, 44.66], [4.46, 8.84, 43.76], [5.16, 6.06, 43.42], [3.55, 7.13, 43.15], [5.78, 2.78, 42.86], [4.48, 3.99, 42.75], [2.75, 5.48, 42.64], [3.05, 2.93, 42.24], [1.3, 4.4, 42.1], [0.0, 5.63, 41.97], [5.99, 6.61, 41.75], [4.37, 7.66, 41.52], [5.06, 4.92, 41.19], [1.65, 4.21, 40.18], [6.08, 6.79, 39.85], [4.46, 7.83, 39.62], [6.7, 3.51, 39.4], [5.39, 4.74, 39.27], [3.65, 6.21, 39.13], [3.98, 3.65, 38.7], [2.23, 5.13, 38.55], [4.68, 1.05, 38.43], [3.17, 2.03, 38.2], [5.3, 8.38, 37.98], [5.98, 5.65, 37.64], [2.57, 4.94, 36.64], [3.26, 2.21, 36.3], [5.39, 8.56, 36.08], [0.12, 4.24, 35.85], [6.32, 5.46, 35.73], [4.57, 6.94, 35.58], [4.91, 4.38, 35.15], [3.16, 5.86, 35.01], [5.61, 1.78, 34.88], [4.09, 2.76, 34.66], [2.47, 3.8, 34.43], [6.91, 6.38, 34.1], [3.5, 5.67, 33.09], [4.18, 2.94, 32.76], [2.56, 3.98, 32.53], [4.8, 10.27, 32.31], [7.25, 6.19, 32.18], [5.54, 7.66, 32.03], [5.82, 5.1, 31.66], [4.1, 6.6, 31.47], [6.53, 2.51, 31.36], [5.0, 3.46, 31.15], [3.38, 4.54, 30.9], [4.09, 1.78, 30.54], [4.45, 6.42, 29.59], [5.12, 3.7, 29.29], [3.5, 4.72, 29.02], [2.05, 5.74, 28.67], [4.43, 1.66, 28.53], [2.69, 3.08, 28.48], [6.83, 5.81, 27.97], [5.08, 7.22, 27.85], [7.48, 3.26, 27.67], [5.91, 4.14, 27.73], [4.52, 5.34, 27.36], [5.07, 2.59, 27.07]], "relaxed_positions_A": [[5.67, 8.4, 6.61], [1.16, 7.92, 6.54], [3.98, 9.72, 6.93], [7.35, 9.35, 7.09], [1.33, 0.12, 7.29], [5.92, 0.25, 7.35], [1.62, 6.99, 8.36], [5.4, 6.33, 9.04], [1.73, 1.24, 8.89], [5.66, 1.37, 9.01], [3.43, 8.52, 8.6], [7.38, 5.56, 8.96], [7.47, 2.26, 8.91], [3.71, 0.93, 8.49], [0.13, 8.5, 8.93], [4.08, 4.67, 8.82], [1.6, 10.59, 10.46], [2.17, 2.69, 10.29], [5.25, 2.57, 10.54], [5.96, 10.57, 10.4], [0.25, 4.08, 10.63], [3.64, 9.12, 10.83], [7.49, 9.26, 10.81], [3.76, 3.96, 10.7], [5.96, 7.95, 11.12], [5.23, 5.38, 11.08], [2.2, 5.23, 11.14], [1.6, 8.02, 11.15], [5.63, 1.33, 12.64], [1.88, 1.33, 12.64], [5.63, 6.63, 12.64], [1.88, 6.63, 12.64], [0.0, 2.65, 12.64], [3.75, 0.0, 12.64], [3.75, 7.49, 12.64], [0.0, 5.77, 12.64], [3.75, 3.12, 12.64], [0.0, 10.15, 12.64], [5.3, 5.31, 14.19], [5.95, 7.96, 14.19], [1.55, 7.96, 14.19], [2.2, 5.31, 14.19], [3.75, 9.28, 14.51], [0.0, 3.98, 14.51], [3.75, 3.98, 14.51], [0.0, 9.28, 14.51], [2.2, 2.65, 14.84], [1.55, 0.0, 14.84], [5.95, 0.0, 14.84], [5.3, 2.65, 14.84], [1.88, 6.63, 16.39], [5.63, 6.63, 16.39], [1.88, 1.33, 16.39], [5.63, 1.33, 16.39], [3.75, 7.96, 16.39], [0.0, 5.31, 16.39], [0.0, 2.19, 16.39], [3.75, 0.46, 16.39], [0.0, 8.42, 16.39], [3.75, 4.84, 16.39], [1.55, 0.0, 17.94], [2.2, 2.65, 17.94], [5.3, 2.65, 17.94], [5.95, 0.0, 17.94], [0.0, 3.98, 18.27], [3.75, 9.28, 18.27], [0.0, 9.28, 18.27], [3.75, 3.98, 18.27], [5.95, 7.96, 18.59], [5.3, 5.31, 18.59], [2.2, 5.31, 18.59], [1.55, 7.96, 18.59], [5.44, 1.58, 20.07], [1.66, 1.09, 20.16], [5.67, 6.59, 20.13], [1.85, 6.63, 20.12], [7.41, 2.56, 20.08], [3.69, 10.58, 20.09], [3.76, 7.46, 20.17], [0.01, 5.78, 20.05], [3.88, 3.27, 20.23], [0.17, 10.05, 20.16], [5.3, 5.45, 21.79], [5.97, 8.04, 21.56], [1.55, 7.9, 21.74], [2.21, 5.35, 21.73], [4.0, 9.13, 21.84], [0.2, 3.8, 22.31], [3.79, 4.08, 22.17], [0.05, 9.26, 22.09], [2.25, 2.81, 22.71], [1.43, 0.16, 22.32], [5.92, 10.55, 22.28], [5.3, 2.74, 22.48], [1.97, 6.52, 23.72], [5.65, 6.48, 23.94], [1.83, 1.25, 24.05], [5.72, 1.27, 23.76], [4.08, 8.13, 23.89], [0.23, 5.26, 23.88], [7.48, 2.15, 23.87], [3.82, 0.72, 24.06], [7.34, 8.29, 23.89], [3.72, 5.14, 23.93], [1.8, 2.01, 25.92], [6.08, 10.55, 25.24], [4.05, 9.58, 25.49], [0.01, 9.18, 25.74], [5.81, 7.88, 26.08], [1.71, 9.99, 24.94], [7.2, 2.71, 47.19], [0.35, 0.02, 46.82], [6.34, 1.19, 46.56], [1.0, 7.46, 46.77], [7.32, 8.78, 46.29], [5.51, 10.11, 46.45], [2.09, 2.32, 45.85], [4.06, 8.98, 45.77], [2.77, 10.24, 45.53], [1.37, 0.73, 45.3], [7.14, 1.62, 44.97], [0.34, 9.28, 44.63], [0.72, 3.52, 43.73], [1.41, 0.74, 43.4], [7.31, 1.82, 43.12], [2.04, 8.07, 42.84], [0.73, 9.29, 42.72], [6.51, 0.16, 42.62], [6.81, 8.22, 42.22], [5.06, 9.7, 42.07], [3.76, 0.31, 41.94], [2.24, 1.3, 41.72], [0.62, 2.34, 41.5], [1.31, 10.22, 41.16], [5.4, 9.51, 40.16], [2.34, 1.48, 39.82], [0.71, 2.52, 39.6], [2.95, 8.81, 39.37], [1.65, 10.03, 39.24], [7.4, 0.9, 39.1], [0.23, 8.95, 38.67], [5.99, 10.42, 38.53], [0.93, 6.35, 38.4], [6.92, 7.33, 38.18], [1.55, 3.07, 37.95], [2.23, 0.34, 37.61], [6.33, 10.24, 36.61], [7.01, 7.51, 36.27], [1.64, 3.24, 36.05], [3.88, 9.54, 35.83], [2.57, 0.15, 35.7], [0.82, 1.62, 35.56], [1.16, 9.68, 35.13], [6.91, 0.54, 34.98], [1.86, 7.07, 34.85], [0.34, 8.06, 34.63], [6.23, 9.1, 34.41], [3.16, 1.06, 34.07], [7.25, 0.35, 33.07], [0.44, 8.23, 32.73], [6.32, 9.27, 32.51], [1.05, 4.96, 32.28], [3.5, 0.88, 32.16], [1.77, 2.35, 31.99], [2.07, 10.4, 31.6], [0.35, 1.27, 31.4], [2.79, 7.79, 31.38], [1.28, 8.77, 31.17], [7.14, 9.82, 30.89], [0.38, 7.01, 30.5], [0.64, 1.08, 29.47], [1.38, 8.9, 29.33], [7.16, 10.02, 29.06], [5.67, 0.35, 28.68], [0.7, 6.92, 28.58], [6.44, 8.3, 28.62], [2.98, 0.46, 27.91], [1.3, 2.01, 27.7], [3.65, 8.41, 27.72], [2.15, 9.46, 27.87], [0.53, 10.38, 27.39], [1.21, 7.97, 26.92], [3.45, 8.01, 47.19], [4.1, 5.33, 46.82], [2.59, 6.49, 46.56], [4.75, 2.16, 46.77], [3.56, 3.47, 46.29], [1.76, 4.8, 46.45], [5.84, 7.63, 45.85], [0.31, 3.68, 45.77], [6.52, 4.94, 45.53], [5.12, 6.03, 45.3], [3.39, 6.92, 44.97], [4.09, 3.98, 44.63], [4.47, 8.83, 43.73], [5.16, 6.05, 43.4], [3.56, 7.12, 43.12], [5.79, 2.77, 42.84], [4.48, 3.98, 42.72], [2.75, 5.47, 42.62], [3.06, 2.92, 42.22], [1.31, 4.39, 42.07], [0.01, 5.62, 41.94], [5.99, 6.6, 41.72], [4.37, 7.65, 41.5], [5.06, 4.91, 41.16], [1.65, 4.2, 40.16], [6.09, 6.78, 39.82], [4.47, 7.82, 39.6], [6.7, 3.5, 39.37], [5.4, 4.73, 39.24], [3.65, 6.2, 39.1], [3.98, 3.64, 38.67], [2.23, 5.12, 38.53], [4.68, 1.04, 38.4], [3.17, 2.02, 38.18], [5.3, 8.37, 37.95], [5.99, 5.64, 37.61], [2.58, 4.93, 36.61], [3.26, 2.2, 36.27], [5.39, 8.55, 36.05], [0.13, 4.23, 35.83], [6.32, 5.45, 35.7], [4.58, 6.93, 35.56], [4.91, 4.37, 35.13], [3.16, 5.84, 34.98], [5.61, 1.77, 34.85], [4.1, 2.75, 34.63], [2.47, 3.79, 34.41], [6.91, 6.37, 34.07], [3.5, 5.66, 33.07], [4.19, 2.93, 32.73], [2.57, 3.97, 32.51], [4.81, 10.26, 32.28], [7.25, 6.18, 32.16], [5.54, 7.66, 32.0], [5.82, 5.09, 31.62], [4.1, 6.58, 31.46], [6.53, 2.48, 31.33], [5.0, 3.45, 31.12], [3.37, 4.53, 30.87], [4.1, 1.78, 30.51], [4.44, 6.41, 29.55], [5.12, 3.68, 29.25], [3.5, 4.71, 28.99], [2.06, 5.75, 28.62], [4.43, 1.66, 28.5], [2.68, 3.08, 28.45], [6.83, 5.8, 27.95], [5.08, 7.2, 27.84], [7.47, 3.24, 27.64], [5.91, 4.12, 27.69], [4.53, 5.34, 27.31], [5.06, 2.59, 27.02]], "largest_force_eV_per_A": 0.082}, "notes_on_the_results": {"warnings": ["Bi₂Sn₂O₇'s bare levels, and so the dipole, are those of its partly filled plane, and may be far from a real surface's. So may the line-up, where the crystals hardly bond.", "The joined cell has rearranged, moving an atom of O in Bi₂Sn₂O₇ by 2.3 Å, and another search could end elsewhere.", "The crystals have begun to react or mix, and the values include that. These atoms have lost at least half of their shortest bonds to their own crystal, and are bonded to the other: 1 O of Bi₂Sn₂O₇ (from Sn to Nb).", "The comparison with measurements had no search of the whole zone, and took every spin–orbit shift from r²SCAN, so it doesn't test how the edges of Bi₂Sn₂O₇ are found here."]}, "run_times": ["structure search with the learned potential PET-MAD and D3 (254 atoms): 905 s on 16 vCPUs (AMD EPYC).", "r²SCAN+rVV10 potentials and edges of a bulk crystal in our DFT code, 2 runs (12 to 22 atoms): 6 to 18 s each on 16 vCPUs (AMD EPYC).", "HSE06 band edges of a bulk crystal in our DFT code (22 atoms): 12 s on 60 vCPUs (AMD EPYC).", "HSE06 band edges of a bulk crystal in our DFT code (12 atoms): 10 s on 16 vCPUs (AMD EPYC).", "r²SCAN+rVV10 relaxation of a slab in our DFT code, 3 runs (110 to 254 atoms): 87 to 940 s each on 16 vCPUs (AMD EPYC, Intel Xeon).", "r²SCAN+rVV10 single point of a slab in our DFT code, 3 runs (110 to 254 atoms): 92 to 306 s each on 16 vCPUs (Intel Xeon).", "HSE06 band edges of Bi₂Sn₂O₇, at listed points and over the zone, in our DFT code (22 atoms): 24 s on 16 vCPUs (AMD EPYC).", "HSE06 band edges of Bi₂Sn₂O₇ over the zone, without and with spin–orbit coupling, each started from r²SCAN, in our DFT code (22 atoms): 488 s on 16 vCPUs (Intel Xeon).", "HSE06 band edges of AlNbO₄, at listed points and over the zone, in our DFT code (12 atoms): 16 s on 16 vCPUs (Intel Xeon)."]}